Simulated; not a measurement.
{"formula": "Sr7CaPt2O12", "space_group": "R32", "property": "lattice thermal conductivity", "of": {"temperature_K": 600}, "method": {"name": "the phonons' Boltzmann equation with three-phonon, four-phonon and isotope scattering, and wave-like tunnelling between branches, on forces from r²SCAN", "program": "The DFT code, phono3py 4.13 and FourPhonon 1.3, with our own scripts for the force constants", "known_error": "In our test of r²SCAN near 300 K on 44 crystals that are bonded in three dimensions, it lay typically 13% above single crystals' measured values and 50% above polycrystals', and one in ten was off by a factor of 2."}, "notes": ["Sr and Ca are ordered here on sites with like surroundings, over which a real sample may mix them at random. The conductivity is the ordered model's. Scattering by disorder is left out, so the disordered alloy's may be several times lower, above all where it mixes unlike masses.", "The conductivity is a mean over directions, for the perfect lattice as it is at 0 K, whether or not that survives to this temperature.", "The force constants were fitted to the forces in 64 randomly displaced supercells, with Born charges found by perturbation theory with r²SCAN.", "The strongest bonds set the cubic forces' share, which says little of a loosely held atom.", "The carriers' medians are weighted by the heat that each mode carries, and that of the free path needn't be the product of the other two. These medians follow whichever modes still carry the heat, so more scattering can raise them.", "Branches are counted from the lowest at each wavevector.", "The phonons' mesh has 375 wavevectors, and a listed mode's share of the heat is that of all its equivalent wavevectors together. The modes nearest Γ also stand for the longer waves that the mesh misses, so their shares, and those of the lowest frequencies, depend on the mesh.", "Tunnelling between branches is in the conductivity, and is left out of the shares of the heat and of the medians.", "An element's sites are numbered in the order in which the structure lists them.", "Wavevectors q are in the reciprocal axes of the conventional cell.", "The values leave out spin–orbit coupling.", "The remaining notes are on the crystal's structure and ground state.", "In our tests on compounds of Rh, Ir, Pd, Pt or Au with oxygen or a halogen, the gap in r²SCAN was typically 30 to 50% narrower than HSE06's, which may itself be too wide."], "structure": {"cell": {"a": 9.743, "c": 11.711}, "sites": [["Sr", "3a", 0, 0, 0], ["Sr", "9d", 0.3672, 0, 0], ["Sr", "9e", 0.635, 0, 0.5], ["Ca", "3b", 0, 0, 0.5], ["Pt", "6c", 0, 0, 0.2536], ["O", "18f", 0.0256, 0.1838, 0.1513], ["O", "18f", 0.0254, 0.8441, 0.6425]], "relaxed_in": "r²SCAN", "starting_structure": "a guess, made by putting other elements into another crystal's structure, and relaxing or resizing it with learned potentials"}, "values": {"conductivity_W_per_m_K": 2.2, "conductivity_by_axis_W_per_m_K": {"a": 2.0, "b": 2.0, "c": 2.5}, "isotopically_pure_conductivity_W_per_m_K": 2.2, "conductivity_in_100_nm_grains_W_per_m_K": 1.9, "conductivity_by_axis_within_one_100_nm_grain_W_per_m_K": {"a": 1.7, "b": 1.7, "c": 2.1}, "frequency_below_which_heat_is_carried_in_100_nm_grains_cm-1": {"50%": 67, "90%": 153}, "percent_of_heat_by_the_lowest_three_branches_in_100_nm_grains": 70, "lattice_thermal_diffusivity_mm2_per_s": 0.81, "isochoric_heat_capacity_MJ_per_m3_K": 2.7, "heat_carriers": {"median_free_path_nm": 14, "median_speed_km_per_s": 2.8, "median_lifetime_ps": 3.9, "percent_of_heat_capacity_that_carries_half_the_heat": 0.72}, "frequency_below_which_heat_is_carried_cm-1": {"50%": 58, "90%": 137}, "percent_of_heat_by_frequency_cm-1": {"0 to 25": 9, "25 to 50": 29, "50 to 75": 24, "75 to 100": 20, "100 to 125": 5, "125 to 150": 4, "150 to 175": 2, "175 to 200": 1, "200 to 225": 0, "225 to 250": 0, "over 250": 5}, "percent_of_heat_by_branch": {"1": 22, "2": 25, "3": 29, "4": 6, "5": 3, "6": 1, "7 to 66": 15}, "modes_that_carry_the_most_heat": [{"branch": 3, "at": "q = (1/5, 0, 0)", "equivalent_wavevectors": 6, "frequency_cm-1": 41, "speed_km_per_s": 5.1, "lifetime_ps": 10, "percent_of_heat": 6.3}, {"branch": 3, "at": "q = (0, 0, 1/5)", "equivalent_wavevectors": 2, "frequency_cm-1": 34, "speed_km_per_s": 5.8, "lifetime_ps": 21, "percent_of_heat": 4.1}, {"branch": 1, "at": "q = (1/5, 0, 0)", "equivalent_wavevectors": 6, "frequency_cm-1": 22, "speed_km_per_s": 2.8, "lifetime_ps": 19, "percent_of_heat": 3.7}, {"branch": 3, "at": "q = (0, 1/5, 1/5)", "equivalent_wavevectors": 6, "frequency_cm-1": 51, "speed_km_per_s": 5.1, "lifetime_ps": 6.6, "percent_of_heat": 3.3}, {"branch": 3, "at": "q = (1/5, 0, 1/5)", "equivalent_wavevectors": 6, "frequency_cm-1": 53, "speed_km_per_s": 5.2, "lifetime_ps": 5.9, "percent_of_heat": 3.0}, {"branch": 2, "at": "q = (1/5, 0, 0)", "equivalent_wavevectors": 6, "frequency_cm-1": 25, "speed_km_per_s": 3.1, "lifetime_ps": 12, "percent_of_heat": 2.8}, {"branch": 2, "at": "q = (0, 1/5, 1/5)", "equivalent_wavevectors": 6, "frequency_cm-1": 31, "speed_km_per_s": 3.2, "lifetime_ps": 14, "percent_of_heat": 2.8}, {"branch": 2, "at": "q = (1/5, 0, 1/5)", "equivalent_wavevectors": 6, "frequency_cm-1": 31, "speed_km_per_s": 3.1, "lifetime_ps": 14, "percent_of_heat": 2.6}], "heat_capacity_weighted_anharmonic_linewidth_percent_of_frequency": 3.9, "cubic_forces_at_classical_thermal_displacements_percent_of_harmonic": 22, "four_phonon_percent_of_heat_carrying_phonons_scattering": 8, "tunnelling_percent_of_conductivity": 23}, "ground_state": {"method": "r²SCAN", "program": "dft", "energy_above_hull_meV_per_atom": 2, "magnetic_order": "none"}, "notes_on_the_results": {"notes": ["The conductivity would be 7% higher without four-phonon scattering, and unchanged in the relaxation-time approximation.", "Our own correction for the longest sound waves, which phono3py's mesh samples poorly, gives 11% of the conductivity.", "The grains' walls are taken to scatter every phonon. The conductivity in grains includes 0.50 W/(m K) of tunnelling, which was calculated again with the walls' scattering added to the modes' widths. The values by axis within one grain include tunnelling.", "Tunnelling isn't calculated again for the mean values without four-phonon scattering and with one isotope of each element, but is held at 0.50 W/(m K).", "By the fitted force constants, the lowest optical mode at Γ is 97 cm⁻¹, moving the atoms mostly perpendicular to c, with 74% of its kinetic energy on Sr (39% on Sr1 and 30% on Sr2) and 14% on O; and the lowest mode of the waves that double the cell, at q = (1/2, 0, 1/2), is 64 cm⁻¹, moving the atoms mostly perpendicular to c, with 68% of its kinetic energy on Sr (25% on Sr2 and 22% on Sr1), 20% on Pt and 12% on O. A mode can be low because its atoms are heavy, so these shares needn't show which atom is held most loosely.", "A separate calculation of its harmonic spectrum, by frozen waves, found no imaginary mode at its own wavevectors."]}, "run_times": {"this_property": ["Drawing of randomly displaced supercells: 2 s on 4 vCPUs (AMD EPYC).", "r²SCAN single point, 52 runs: from 8 s (110 atoms, 2 k-points) to 44 s (110 atoms, 2×2×2 k-mesh) on 16 vCPUs, summing to 14 min.", "r²SCAN single point, 16 runs: from 24 s to 31 s (both of those: 66 atoms, 4 k-points) on 4 vCPUs (AMD EPYC), summing to 7.5 min.", "r²SCAN DFPT permittivity and Born charges with their ground state (22 atoms, 54 k-points, further k-points of its own for the field's response): 13 s on 16 vCPUs (AMD EPYC).", "phono3py and FourPhonon, phonon Boltzmann transport with three-phonon scattering and randomly sampled four-phonon processes, after a fit of force constants to given forces (22 atoms, 375 three-phonon q-points): 4.5 min on 16 vCPUs (AMD EPYC).", "Together these used 5.6 vCPU-hours."]}}